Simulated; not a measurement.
{"formula": "ScMo2O7F", "space_group": "P2/c", "property": "lattice thermal conductivity", "of": {"temperature_K": 300}, "method": {"name": "the phonons' Boltzmann equation with three-phonon, four-phonon and isotope scattering, and wave-like tunnelling between branches, on forces from r²SCAN", "program": "The DFT code, phono3py 4.13 and FourPhonon 1.3, with our own scripts for the force constants", "known_error": "In our test of r²SCAN near 300 K on 44 crystals that are bonded in three dimensions, it lay typically 13% above single crystals' measured values and 50% above polycrystals', and one in ten was off by a factor of 2."}, "notes": ["The crystal is taken as perfectly ordered, and any mixing of its elements on one kind of site, as in a solid solution, would usually lower the conductivity, and greatly if their masses differ widely.", "The conductivity is a mean over directions, for the perfect lattice as it is at 0 K, whether or not that survives to this temperature.", "The force constants were fitted to the forces in 70 randomly displaced supercells, with Born charges found by perturbation theory with r²SCAN.", "The strongest bonds set the cubic forces' share, which says little of a loosely held atom.", "The carriers' medians are weighted by the heat that each mode carries, and that of the free path needn't be the product of the other two. These medians follow whichever modes still carry the heat, so more scattering can raise them.", "Branches are counted from the lowest at each wavevector.", "The phonons' mesh has 231 wavevectors, and a listed mode's share of the heat is that of all its equivalent wavevectors together. The modes nearest Γ also stand for the longer waves that the mesh misses, so their shares, and those of the lowest frequencies, depend on the mesh.", "Tunnelling between branches is in the conductivity, and is left out of the shares of the heat and of the medians.", "An element's sites are numbered in the order in which the structure lists them.", "Wavevectors q are in the reciprocal axes of the conventional cell.", "The remaining notes are on the crystal's structure and ground state.", "The gap in r²SCAN is typically 20 to 30% too narrow, by our tests."], "values": {"conductivity_W_per_m_K": 5.1, "conductivity_by_axis_W_per_m_K": {"a": 5.7, "b": 4.2, "c": 5.4}, "isotopically_pure_conductivity_W_per_m_K": 5.2, "conductivity_in_100_nm_grains_W_per_m_K": 4.0, "conductivity_by_axis_within_one_100_nm_grain_W_per_m_K": {"a": 4.7, "b": 3.1, "c": 4.2}, "frequency_below_which_heat_is_carried_in_100_nm_grains_cm-1": {"50%": 103, "90%": 410}, "percent_of_heat_by_the_lowest_three_branches_in_100_nm_grains": 43, "lattice_thermal_diffusivity_mm2_per_s": 2.2, "isochoric_heat_capacity_MJ_per_m3_K": 2.34, "heat_carriers": {"median_free_path_nm": 13, "median_speed_km_per_s": 2.9, "median_lifetime_ps": 4.8, "percent_of_heat_capacity_that_carries_half_the_heat": 1.7}, "frequency_below_which_heat_is_carried_cm-1": {"50%": 77, "90%": 354}, "percent_of_heat_by_frequency_cm-1": {"0 to 100": 61, "100 to 200": 18, "200 to 300": 9, "300 to 400": 5, "400 to 500": 2, "500 to 600": 1, "over 600": 5}, "percent_of_heat_by_branch": {"1": 28, "2": 18, "3": 10, "4": 3, "5": 4, "6": 2, "7 to 66": 35}, "modes_that_carry_the_most_heat": [{"branch": 1, "at": "q = (0, 0, 1/3)", "equivalent_wavevectors": 2, "frequency_cm-1": 31, "speed_km_per_s": 3.2, "lifetime_ps": 64, "percent_of_heat": 4.3}, {"branch": 2, "at": "q = (1/11, 0, 0)", "equivalent_wavevectors": 2, "frequency_cm-1": 23, "speed_km_per_s": 3.1, "lifetime_ps": 91, "percent_of_heat": 3.7}, {"branch": 1, "at": "q = (0, 1/7, 1/3)", "equivalent_wavevectors": 4, "frequency_cm-1": 36, "speed_km_per_s": 2.9, "lifetime_ps": 43, "percent_of_heat": 3.4}, {"branch": 1, "at": "q = (0, 1/7, 0)", "equivalent_wavevectors": 2, "frequency_cm-1": 19, "speed_km_per_s": 2.4, "lifetime_ps": 120, "percent_of_heat": 3.2}, {"branch": 3, "at": "q = (0, 1/7, 0)", "equivalent_wavevectors": 2, "frequency_cm-1": 53, "speed_km_per_s": 6.7, "lifetime_ps": 12, "percent_of_heat": 2.5}, {"branch": 1, "at": "q = (1/11, 1/7, 0)", "equivalent_wavevectors": 4, "frequency_cm-1": 37, "speed_km_per_s": 3.5, "lifetime_ps": 22, "percent_of_heat": 2.2}, {"branch": 1, "at": "q = (1/11, 0, 0)", "equivalent_wavevectors": 2, "frequency_cm-1": 18, "speed_km_per_s": 2.5, "lifetime_ps": 78, "percent_of_heat": 2.1}, {"branch": 2, "at": "q = (0, 1/7, 1/3)", "equivalent_wavevectors": 4, "frequency_cm-1": 49, "speed_km_per_s": 3.7, "lifetime_ps": 14, "percent_of_heat": 1.8}], "heat_capacity_weighted_anharmonic_linewidth_percent_of_frequency": 2.1, "cubic_forces_at_classical_thermal_displacements_percent_of_harmonic": 15, "four_phonon_percent_of_heat_carrying_phonons_scattering": 8, "tunnelling_percent_of_conductivity": 12}, "structure": {"cell": {"a": 4.054, "b": 6.325, "c": 11.219, "beta": 90.32}, "sites": [["Sc", "2e", 0, 0.2154, 0.25], ["Mo", "4g", 0.0908, 0.3185, 0.5927], ["O", "2e", 0, 0.5608, 0.25], ["O", "4g", 0.0018, 0.3458, 0.069], ["O", "4g", 0.0153, 0.0574, 0.6325], ["O", "4g", 0.4875, 0.3334, 0.9046], ["F", "2f", 0.5, 0.2138, 0.25]], "relaxed_in": "r²SCAN", "starting_structure": "a guess, made by putting other elements into another crystal's structure, and relaxing or resizing it with learned potentials"}, "ground_state": {"method": "r²SCAN", "program": "dft", "energy_above_hull_meV_per_atom": 0, "magnetic_order": "none"}, "notes_on_the_results": {"notes": ["The conductivity would be 10% higher without four-phonon scattering, and unchanged in the relaxation-time approximation.", "Our own correction for the longest sound waves, which phono3py's mesh samples poorly, gives 12% of the conductivity.", "The grains' walls are taken to scatter every phonon. The conductivity in grains includes 0.61 W/(m K) of tunnelling, which was calculated again with the walls' scattering added to the modes' widths. The values by axis within one grain include tunnelling.", "Tunnelling isn't calculated again for the mean values without four-phonon scattering and with one isotope of each element, but is held at 0.61 W/(m K).", "By the fitted force constants, the lowest optical mode at Γ is 86 cm⁻¹, moving the atoms mostly along a, with 67% of its kinetic energy on Mo and 33% on O (11% on O2 and 11% on O3); and the lowest mode of the waves that double the cell, at q = (0, 0, 1/2), is 46 cm⁻¹, moving the atoms mostly along a, with 54% of its kinetic energy on Mo, 31% on O and 11% on Sc. A mode can be low because its atoms are heavy, so these shares needn't show which atom is held most loosely.", "A separate calculation of its harmonic spectrum, by frozen waves, found no imaginary mode at its own wavevectors."]}, "run_times": {"this_property": ["Drawing of randomly displaced supercells: 2 s on 4 vCPUs (AMD EPYC).", "r²SCAN single point, 62 runs: from 5 s (88 atoms, 3 k-points) to 23 s (110 atoms, 6 k-points) on 16 vCPUs, summing to 13 min.", "r²SCAN single point, 12 runs: from 17 s (66 atoms, 3 k-points) to 25 s (88 atoms, 2 k-points) on 4 vCPUs (AMD EPYC), summing to 4.2 min.", "r²SCAN DFPT permittivity and Born charges with their ground state (22 atoms, 30 k-points, further k-points of its own for the field's response): 15 s on 16 vCPUs (AMD EPYC).", "phono3py and FourPhonon, phonon Boltzmann transport with three-phonon scattering and randomly sampled four-phonon processes, after a fit of force constants to given forces (22 atoms, 231 three-phonon q-points): 7.6 min on 16 vCPUs (AMD EPYC).", "Together these used 5.9 vCPU-hours."]}}